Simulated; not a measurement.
{"material": "P-3m1 CaMg₂Sb₂(0001) on Pm-3m TlBr(100)", "family": "junctions of semiconductors and insulators", "design": {"substrate": "TlBr", "film": "CaMg2Sb2", "fit": 1}, "method": "One abrupt interface between two stoichiometric slabs in vacuum, at 0 K, with the film strained to the substrate. Indices are on the axes of each space group's standard setting. Each crystal was relaxed beforehand in r²SCAN+rVV10 in VASP. The learned potential PET-MAD ranked its faces and endings, and with D3 chose the arrangement, and but for magnetic metals and some other magnets set the film's thinning and inner displacements and each slab's far face, which DFT holds as they are. r²SCAN+rVV10 in our DFT code (PAW, 480 eV, dipole correction) relaxed up to 6 Å on each side of the interface, and the same atoms of each slab alone, for up to three pairs of endings. The values are those of the pair with the highest work of separation less the cost of its two cuts, which is the potential's less what the bare slabs gain in DFT. Band edges are those of the unstrained bulk crystals in HSE06, plus any spin–orbit shift, lined up by the atoms' potentials in each slab's middle, and followed to the interface along any field there. The spin–orbit shifts of TlBr are HSE06's own, on that build. They're how far the whole zone's edges move, against the mean potential, when the coupling is turned on. The spin–orbit shifts of CaMg₂Sb₂ are from r²SCAN in VASP.", "check_against_measurements": {"summary": "The valence offsets were compared with published measurements on 103 pairs, whatever face was measured, and the conduction offsets on 40, many of them derived from measured gaps. They were 0.91 and 0.93 eV off (root mean square). Half of the valence offsets were within 0.38 eV, but 19 missed by over 1 eV, and the worst by 3.9 eV. Sorted afterwards, those with a face that is said to be made neutral by a partly filled plane, or with a warning of a field, did no better than predicting no change, and those with a gap of over 6 eV were about 1.2 eV off. The work and the dipole are unchecked. About a fifth of the library was added after this comparison: most of its magnets, ordered alloys and semimetals, every crystal of over 24 atoms, and those with Pr, Nd or a noble gas.", "properties": {"valence offset": {"bar": "missed, with a mean error in a change of 0.92 eV, against a bar of 0.35 and 1.76 for predicting no change", "least_change_taken_as_resolved": "0.95 eV"}, "conduction offset": {"bar": "missed, with a mean error in a change of 0.70 eV, against a bar of 0.35 and 1.42 for predicting no change", "least_change_taken_as_resolved": "0.95 eV"}}}, "warnings": ["Nothing tests how far the two crystals would react in time, or whether this interface could be grown. Other faces, endings or oxygen contents can give very different values."], "caution": "Some of these results are doubtful; see the notes after them.", "substrate": {"formula": "TlBr", "space_group": "Pm-3m", "lattice_lengths_A": [3.952, 3.952, 3.952], "face": "(100)", "cells_in_the_ending": 2, "outer_planes_before_relaxing": "Tl, Br₂ at 2.0 Å", "on_the_relaxed_bare_face": "each element's outermost atom lies at a depth of 0.0 Å for Tl and 1.5 Å for Br", "hse06_gap_eV": 1.81, "r2scan_rvv10_gap_without_spin_orbit_coupling_eV": 2.19, "spin_orbit_coupling_included": true, "bare_ionisation_energy_eV": 4.98, "bare_electron_affinity_eV": 3.17}, "film": {"formula": "CaMg2Sb2", "space_group": "P-3m1", "lattice_lengths_A": [4.652, 4.652, 7.538], "face": "(0001)", "cells_in_the_ending": 1, "outer_planes_before_relaxing": "Mg, Sb at 0.9 Å, Ca at 2.8 Å", "on_the_relaxed_bare_face": "each element's outermost atom lies at a depth of 0.0 Å for Mg, 0.6 Å for Sb and 2.6 Å for Ca", "note": "The lattice lengths are the unstrained crystal's, and the bare levels the strained film's.", "hse06_gap_eV": 1.17, "r2scan_rvv10_gap_without_spin_orbit_coupling_eV": 1.15, "spin_orbit_coupling_included": true, "bare_ionisation_energy_eV": 3.88, "bare_electron_affinity_eV": 2.71}, "fit": "5 cells of CaMg₂Sb₂(0001) on 6 of TlBr(100), with [1-100] along [001], in 93.7 Å² and 135 atoms; the film is strained by +1.9% and −1.9% in the plane and +0.1% along its normal", "values": {"valence_offset_eV": 1.83, "conduction_offset_eV": 1.2, "work_of_separation_J_per_m2": 0.4, "shortest_distance_across_A": 2.65, "interface_dipole_eV": 0.73, "alignment": "a broken gap (type III), with the lower conduction edge in TlBr and the higher valence edge in CaMg₂Sb₂"}, "standard_errors": {}, "definitions": {"valence_offset_eV": "The film's valence edge less the substrate's.", "conduction_offset_eV": "The film's conduction edge less the substrate's.", "work_of_separation_J_per_m2": "The energy to part the interface into two relaxed slabs, with the film still strained.", "shortest_distance_across_A": "The shortest distance between an atom of the substrate and one of the film.", "interface_dipole_eV": "How far joining raises the film's levels against the substrate's, from where a common vacuum level puts them."}, "search": ["the learned potential PET-MAD, with D3's dispersion, relaxed 32 placings, and has a work of separation of 0.44 J/m² for this one", "TlBr(100) is made neutral by a partly filled outer plane, and ends, before relaxing and in 2 cells of its face, in Tl, Br₂ at 2.0 Å", "CaMg₂Sb₂ ends, before relaxing and in one cell of its face, in Mg, Sb at 0.9 Å, Ca at 2.8 Å"], "other_endings": [], "bonding": "shortest distance across 2.65 Å (Mg–Br, the film's atom first); contacts within 1.17 times their covalent radii and 0.7 Å of both atoms' shortest: Mg–Br 3.2 per nm² at 2.65–2.67 Å, Mg–Tl 4.3 per nm² at 3.09–3.20 Å", "structure": {"cell_A": [[0.0, 7.905, 0.0], [-11.857, -3.952, 0.0], [0.0, 0.0, 56.0]], "symbols": "Tl Br Br Tl Tl Br Br Tl Tl Br Br Tl Tl Br Br Tl Tl Br Br Tl Tl Br Br Tl Tl Br Br Tl Tl Br Br Tl Tl Br Br Tl Tl Br Br Tl Tl Br Br Tl Tl Br Br Tl Tl Br Br Tl Tl Br Br Tl Tl Br Br Tl Mg Sb Ca Sb Mg Mg Sb Ca Sb Mg Mg Sb Ca Sb Mg Mg Sb Ca Sb Mg Mg Sb Ca Sb Mg Mg Sb Ca Sb Mg Mg Sb Ca Sb Mg Mg Sb Ca Sb Mg Mg Sb Ca Sb Mg Mg Sb Ca Sb Mg Mg Sb Ca Sb Mg Mg Sb Ca Sb Mg Mg Sb Ca Sb Mg Mg Sb Ca Sb Mg Mg Sb Ca Sb Mg", "substrate_atoms": 60, "positions_from_the_learned_potential_A": [[-7.89, 0.0, 7.21], [-5.93, 1.98, 8.77], [-9.88, 1.97, 8.77], [-7.9, -0.0, 11.05], [-7.91, 3.95, 10.57], [-5.93, 1.98, 12.83], [-9.88, 1.98, 12.83], [-7.9, -0.0, 14.81], [-7.9, 3.95, 14.81], [-5.93, 1.98, 16.78], [-9.88, 1.98, 16.78], [-7.9, -0.0, 18.76], [-7.9, 3.95, 18.76], [-5.93, 1.98, 20.73], [-9.88, 1.98, 20.73], [-7.92, -0.34, 23.32], [-7.84, 3.7, 22.51], [-5.94, 1.75, 24.52], [-9.93, 1.92, 24.52], [-7.79, 3.63, 26.22], [-11.85, 3.96, 7.21], [-9.88, -1.97, 8.77], [-1.97, 1.97, 8.77], [-11.85, 3.95, 11.05], [-0.0, 3.95, 10.57], [-9.88, -1.98, 12.83], [-1.98, 1.98, 12.83], [0.0, 0.0, 14.81], [-0.0, 3.95, 14.81], [-9.88, -1.98, 16.78], [-1.98, 1.98, 16.78], [0.0, 0.0, 18.76], [-0.0, 3.95, 18.76], [-9.88, -1.98, 20.73], [-1.98, 1.98, 20.73], [-11.77, -3.72, 22.93], [-0.01, 4.1, 22.5], [-9.96, -1.95, 25.74], [-2.44, 2.46, 25.58], [-0.12, 4.43, 26.43], [-3.94, 3.96, 7.21], [-1.97, 5.93, 8.77], [-5.93, 5.93, 8.77], [-3.95, 3.95, 11.05], [-3.95, -0.0, 10.57], [-1.98, 5.93, 12.83], [-5.93, -1.98, 12.83], [-3.95, 3.95, 14.81], [-3.95, 0.0, 14.81], [-1.98, 5.93, 16.78], [-5.93, -1.98, 16.78], [-3.95, 3.95, 18.76], [-3.95, 0.0, 18.76], [-1.98, 5.93, 20.73], [-5.93, -1.98, 20.73], [-3.99, 3.92, 22.95], [-4.0, 0.01, 22.56], [-1.9, 6.09, 24.35], [-5.68, 5.86, 25.7], [-2.92, -0.45, 26.9], [-10.05, 1.07, 48.79], [-7.67, 2.35, 48.2], [-7.67, -0.27, 46.24], [-10.04, 1.05, 44.41], [-7.67, 2.33, 43.48], [-10.04, 1.06, 41.51], [-7.67, 2.35, 40.58], [-7.67, -0.28, 38.72], [-10.04, 1.05, 36.87], [-7.67, 2.33, 35.94], [-10.04, 1.06, 33.96], [-7.67, 2.34, 33.04], [-7.64, -0.34, 31.24], [-10.03, 0.92, 29.35], [-7.66, 2.25, 28.95], [-2.93, 5.02, 48.79], [-0.56, 6.3, 48.2], [-0.55, 3.69, 46.24], [-2.93, 5.0, 44.41], [-0.56, 6.28, 43.48], [-2.93, 5.01, 41.51], [-0.56, 6.3, 40.58], [-0.56, 3.67, 38.72], [-2.93, 5.0, 36.87], [-0.56, 6.28, 35.94], [-2.93, 5.01, 33.96], [-0.57, 6.3, 33.02], [-0.58, 3.6, 31.21], [-2.97, 5.02, 29.29], [-0.52, 6.32, 29.03], [-0.56, 1.07, 48.79], [-10.05, -1.6, 48.2], [-10.04, 3.69, 46.24], [-0.56, 1.05, 44.41], [-10.04, -1.62, 43.48], [-0.56, 1.06, 41.51], [-10.04, -1.6, 40.58], [-10.04, 3.67, 38.72], [-0.56, 1.05, 36.87], [-10.04, -1.62, 35.94], [-0.56, 1.06, 33.96], [-10.05, -1.6, 33.07], [-10.06, 3.7, 31.23], [-0.62, 1.12, 29.26], [-10.01, -1.76, 28.35], [-7.68, 5.02, 48.79], [-5.3, -1.6, 48.2], [-5.3, 3.69, 46.24], [-7.67, 5.0, 44.41], [-5.3, -1.62, 43.48], [-7.67, 5.01, 41.51], [-5.3, -1.6, 40.58], [-5.3, 3.67, 38.72], [-7.67, 5.0, 36.87], [-5.3, -1.62, 35.94], [-7.67, 5.01, 33.96], [-5.29, -1.61, 33.05], [-5.24, 3.65, 31.17], [-7.7, 4.97, 29.46], [-5.49, -1.69, 28.29], [-5.3, 1.07, 48.79], [-2.93, 2.35, 48.2], [-2.93, -0.27, 46.24], [-5.3, 1.05, 44.41], [-2.93, 2.33, 43.48], [-5.3, 1.06, 41.51], [-2.93, 2.35, 40.58], [-2.93, -0.28, 38.72], [-5.3, 1.05, 36.87], [-2.93, 2.33, 35.94], [-5.3, 1.06, 33.96], [-2.93, 2.35, 33.06], [-2.99, -0.23, 31.17], [-5.23, 1.0, 29.19], [-2.95, 2.48, 28.16]], "relaxed_positions_A": [[-7.89, 0.0, 7.21], [-5.93, 1.98, 8.77], [-9.88, 1.97, 8.77], [-7.9, -0.0, 11.05], [-7.91, 3.95, 10.57], [-5.93, 1.98, 12.83], [-9.88, 1.98, 12.83], [-7.9, 0.0, 14.81], [-7.9, 3.95, 14.81], [-5.93, 1.98, 16.78], [-9.88, 1.98, 16.78], [-7.9, 0.0, 18.76], [-7.9, 3.95, 18.76], [-5.93, 1.98, 20.73], [-9.88, 1.98, 20.73], [-7.91, -0.37, 23.36], [-7.83, 3.7, 22.53], [-5.97, 1.76, 24.48], [-9.92, 1.9, 24.44], [-7.84, 3.76, 26.14], [-11.85, 3.96, 7.21], [-9.88, -1.97, 8.77], [-1.97, 1.97, 8.77], [-11.85, 3.95, 11.05], [-0.0, 3.95, 10.57], [-9.88, -1.98, 12.83], [-1.98, 1.98, 12.83], [0.0, 0.0, 14.81], [0.0, 3.95, 14.81], [-9.88, -1.98, 16.78], [-1.98, 1.98, 16.78], [0.0, 0.0, 18.76], [0.0, 3.95, 18.76], [-9.88, -1.98, 20.73], [-1.98, 1.98, 20.73], [-11.73, -3.77, 22.86], [-0.01, 4.05, 22.53], [-10.0, -1.91, 25.63], [-2.46, 2.48, 25.47], [-0.15, 4.43, 26.4], [-3.94, 3.96, 7.21], [-1.97, 5.93, 8.77], [-5.93, 5.93, 8.77], [-3.95, 3.95, 11.05], [-3.95, -0.0, 10.57], [-1.98, 5.93, 12.83], [-5.93, -1.98, 12.83], [-3.95, 3.95, 14.81], [-3.95, 0.0, 14.81], [-1.98, 5.93, 16.78], [-5.93, -1.98, 16.78], [-3.95, 3.95, 18.76], [-3.95, 0.0, 18.76], [-1.98, 5.93, 20.73], [-5.93, -1.98, 20.73], [-4.02, 3.97, 23.02], [-4.0, 0.03, 22.58], [-1.87, 6.1, 24.28], [-5.66, 5.9, 25.59], [-2.89, -0.43, 26.84], [-10.05, 1.05, 48.77], [-7.67, 2.33, 48.18], [-7.67, -0.28, 46.22], [-10.04, 1.03, 44.39], [-7.67, 2.31, 43.46], [-10.04, 1.04, 41.49], [-7.67, 2.33, 40.56], [-7.67, -0.3, 38.7], [-10.04, 1.03, 36.85], [-7.67, 2.31, 35.92], [-10.04, 1.04, 33.94], [-7.66, 2.32, 33.01], [-7.63, -0.36, 31.2], [-10.02, 0.91, 29.32], [-7.66, 2.22, 28.81], [-2.93, 5.0, 48.77], [-0.56, 6.28, 48.18], [-0.55, 3.67, 46.22], [-2.93, 4.98, 44.39], [-0.56, 6.26, 43.46], [-2.93, 5.0, 41.49], [-0.56, 6.28, 40.56], [-0.56, 3.65, 38.7], [-2.93, 4.98, 36.85], [-0.56, 6.26, 35.92], [-2.93, 5.0, 33.94], [-0.56, 6.28, 32.99], [-0.59, 3.58, 31.18], [-2.97, 5.02, 29.22], [-0.5, 6.3, 28.99], [-0.56, 1.05, 48.77], [-10.04, -1.62, 48.18], [-10.04, 3.67, 46.22], [-0.56, 1.03, 44.39], [-10.04, -1.64, 43.46], [-0.56, 1.04, 41.49], [-10.04, -1.62, 40.56], [-10.04, 3.65, 38.7], [-0.56, 1.03, 36.85], [-10.04, -1.64, 35.92], [-0.56, 1.04, 33.94], [-10.04, -1.62, 33.03], [-10.04, 3.68, 31.2], [-0.62, 1.1, 29.18], [-10.02, -1.75, 28.28], [-7.67, 5.0, 48.77], [-5.3, -1.62, 48.18], [-5.3, 3.67, 46.22], [-7.67, 4.98, 44.39], [-5.3, -1.64, 43.46], [-7.67, 5.0, 41.49], [-5.3, -1.62, 40.56], [-5.3, 3.65, 38.7], [-7.67, 4.98, 36.85], [-5.3, -1.64, 35.92], [-7.67, 5.0, 33.94], [-5.29, -1.63, 33.02], [-5.24, 3.63, 31.12], [-7.7, 4.94, 29.37], [-5.47, -1.7, 28.23], [-5.3, 1.05, 48.77], [-2.93, 2.33, 48.18], [-2.92, -0.28, 46.22], [-5.3, 1.03, 44.39], [-2.93, 2.31, 43.46], [-5.3, 1.04, 41.49], [-2.93, 2.33, 40.56], [-2.93, -0.3, 38.7], [-5.3, 1.03, 36.85], [-2.93, 2.31, 35.92], [-5.3, 1.04, 33.94], [-2.93, 2.33, 33.03], [-3.0, -0.25, 31.14], [-5.23, 0.99, 29.15], [-2.96, 2.47, 28.1]], "largest_force_eV_per_A": 0.024}, "notes_on_the_results": {"warnings": ["TlBr's bare levels, and so the dipole, are those of its partly filled plane, and may be far from a real surface's. So may the line-up, where the crystals hardly bond.", "The gap is broken only by edges that were corrected afterwards, with no charge allowed to follow.", "The comparison with measurements had no search of the whole zone, and took every spin–orbit shift from r²SCAN, so it doesn't test how the edges of TlBr are found here."]}, "run_times": ["structure search with the learned potential PET-MAD and D3 (135 atoms): 179 s on 16 vCPUs (AMD EPYC).", "r²SCAN+rVV10 potentials and edges of a bulk crystal in our DFT code, 2 runs (2 to 5 atoms): 5 to 6 s each on 16 vCPUs (Intel Xeon).", "HSE06 band edges of a bulk crystal in our DFT code, 2 runs (2 to 5 atoms): 5 to 7 s each on 16 vCPUs (AMD EPYC).", "r²SCAN+rVV10 relaxation of a slab in our DFT code, 3 runs (60 to 135 atoms): 43 to 330 s each on 16 vCPUs (AMD EPYC, Intel Xeon).", "r²SCAN+rVV10 single point of a slab in our DFT code, 3 runs (60 to 135 atoms): 54 to 284 s each on 16 vCPUs (Intel Xeon).", "HSE06 band edges of TlBr, at listed points and over the zone, in our DFT code (2 atoms): 7 s on 16 vCPUs (AMD EPYC).", "HSE06 band edges of TlBr over the zone, without and with spin–orbit coupling, each started from r²SCAN, in our DFT code (2 atoms): 58 s on 16 vCPUs (Intel Xeon).", "HSE06 band edges of CaMg₂Sb₂, at listed points and over the zone, in our DFT code (5 atoms): 18 s on 16 vCPUs (AMD EPYC)."]}